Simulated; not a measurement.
{"material": "amorphous Sr₅₀Si₄₂Mg₈ oxide", "family": "silicate, aluminate and oxynitride glasses", "design": {"Al": 0, "Mg": 8, "Sr": 50, "La": 0, "Y": 0, "Sc": 0, "Ta": 0, "Ti": 0, "nitrogen": 0}, "nominal_atomic_percent": {"Sr": 20.66, "Si": 17.36, "Mg": 3.31, "O": 58.68}, "method": "One small cell of this glass, which a learned potential quenched from the melt. r²SCAN in the DFT code relaxed the atoms without spin, in a cell whose volume the potential had set, and HSE06 was run on the result. A gap lies between a cell's highest filled and lowest empty levels at Γ, so tail and defect states count. The formation energy is from the elements' crystals and O₂ and N₂ molecules, with no correction. The quench is many orders of magnitude faster than any real melt's, and the glass has no hydrogen or pores, so a deposited film may be denser or lighter. This composition may crystallise or unmix when it is really melted.", "check_against_measurements": "None of these values has been checked against measurements.", "atoms_in_the_cell": {"Mg": 3, "O": 47, "Si": 14, "Sr": 16}, "shows_crystalline_order": false, "formation_energy_ev_per_atom": -3.158, "r2scan_gap_ev": 4.335, "hse06_gap_ev": 5.381, "relaxation": {"converged": true, "steps": 7, "energy_change_ev": -0.113, "largest_force_left_ev_per_angstrom": 0.043}, "structure_from_the_learned_potential": {"cubic_cell_side_angstrom": 10.635, "positions_angstrom": {"Mg": [[10.103, 1.961, 5.543], [2.425, 2.308, 3.824], [10.488, 8.036, 2.637]], "O": [[8.245, 9.208, 0.446], [4.174, 6.819, 8.738], [5.048, 1.031, 0.35], [9.335, 7.596, 9.348], [8.834, 0.619, 4.938], [2.725, 9.254, 5.683], [10.599, 4.107, 1.91], [0.434, 2.487, 3.89], [1.194, 3.959, 9.203], [5.736, 8.014, 6.009], [8.518, 2.704, 2.765], [3.093, 1.627, 5.501], [6.231, 4.363, 9.538], [5.104, 3.119, 6.61], [3.397, 1.867, 8.164], [2.392, 6.766, 10.57], [8.688, 6.889, 1.996], [3.13, 4.16, 3.761], [9.111, 8.834, 3.9], [8.797, 4.217, 10.17], [0.078, 9.586, 5.881], [8.966, 5.957, 5.462], [6.606, 7.052, 0.369], [5.86, 1.202, 2.901], [0.074, 8.591, 0.778], [4.71, 3.353, 1.672], [6.016, 0.076, 5.976], [1.147, 7.28, 5.122], [6.282, 9.371, 8.287], [3.437, 8.395, 1.849], [3.778, 5.7, 1.727], [1.331, 6.663, 2.288], [1.767, 7.547, 8.05], [5.76, 4.994, 3.46], [10.27, 10.212, 9.385], [3.064, 9.226, 9.616], [8.747, 3.299, 5.731], [2.505, 3.951, 6.827], [7.871, 2.355, 8.615], [1.18, 9.424, 3.44], [0.02, 4.742, 6.903], [8.084, 4.944, 7.735], [10.415, 1.371, 1.507], [8.135, 9.052, 6.342], [0.481, 2.168, 7.284], [6.67, 8.728, 2.399], [3.306, 1.207, 2.435]], "Si": [[2.844, 7.661, 9.233], [6.474, 9.33, 6.673], [3.583, 2.611, 6.706], [7.589, 7.903, 1.319], [9.04, 4.684, 6.415], [7.696, 3.9, 9.015], [2.735, 6.985, 1.57], [1.344, 8.88, 4.932], [10.136, 2.67, 2.482], [4.349, 4.576, 2.793], [9.166, 9.726, 5.225], [1.073, 3.655, 7.631], [9.684, 8.94, 10.205], [4.756, 1.67, 1.8]], "Sr": [[6.686, 2.42, 4.895], [7.369, 4.579, 1.464], [4.416, 10.092, 4.141], [6.672, 6.875, 8.66], [3.437, 6.888, 6.325], [0.738, 5.116, 4.054], [10.227, 7.391, 7.151], [5.174, 9.196, 0.209], [7.216, 7.066, 4.255], [5.761, 1.245, 8.464], [10.617, 5.788, 0.143], [1.738, 10.301, 1.203], [1.903, 10.543, 7.711], [3.786, 4.401, 9.81], [10.048, 2.012, 9.759], [8.13, 0.258, 2.429]]}}, "structure_relaxed_by_dft": {"cubic_cell_side_angstrom": 10.635, "positions_angstrom": {"Mg": [[10.128, 1.952, 5.54], [2.41, 2.32, 3.781], [10.478, 8.029, 2.621]], "O": [[8.316, 9.219, 0.465], [4.189, 6.852, 8.745], [5.124, 1.021, 0.382], [9.344, 7.589, 9.34], [8.844, 0.612, 4.96], [2.704, 9.249, 5.704], [10.524, 4.128, 1.916], [0.428, 2.5, 3.871], [1.241, 3.93, 9.216], [5.709, 8.049, 6.004], [8.499, 2.676, 2.783], [3.112, 1.641, 5.44], [6.208, 4.351, 9.547], [5.086, 3.097, 6.622], [3.359, 1.788, 8.106], [2.358, 6.767, 10.54], [8.704, 6.9, 1.995], [3.121, 4.156, 3.686], [9.105, 8.842, 3.888], [8.776, 4.193, 10.158], [0.075, 9.559, 5.885], [8.941, 5.982, 5.508], [6.648, 7.078, 0.35], [5.838, 1.235, 2.964], [0.129, 8.535, 0.756], [4.764, 3.363, 1.664], [6.017, 0.103, 6.04], [1.157, 7.259, 5.107], [6.298, 9.346, 8.306], [3.416, 8.389, 1.807], [3.786, 5.712, 1.667], [1.334, 6.642, 2.29], [1.788, 7.57, 8.024], [5.729, 5.084, 3.43], [10.338, 10.184, 9.393], [3.05, 9.228, 9.633], [8.802, 3.317, 5.727], [2.498, 3.928, 6.811], [7.824, 2.342, 8.601], [1.172, 9.409, 3.441], [0.007, 4.762, 6.981], [8.047, 4.916, 7.734], [10.403, 1.398, 1.482], [8.122, 9.031, 6.328], [0.475, 2.175, 7.288], [6.688, 8.736, 2.378], [3.302, 1.237, 2.388]], "Si": [[2.847, 7.674, 9.223], [6.467, 9.336, 6.697], [3.572, 2.582, 6.692], [7.618, 7.921, 1.313], [9.045, 4.692, 6.444], [7.661, 3.879, 9.023], [2.715, 6.98, 1.537], [1.344, 8.859, 4.928], [10.107, 2.673, 2.472], [4.352, 4.601, 2.749], [9.165, 9.712, 5.231], [1.084, 3.652, 7.643], [9.733, 8.915, 10.2], [4.782, 1.678, 1.811]], "Sr": [[6.738, 2.374, 4.984], [7.404, 4.584, 1.493], [4.357, 10.234, 4.26], [6.718, 6.874, 8.664], [3.449, 6.877, 6.312], [0.748, 5.103, 4.028], [10.242, 7.394, 7.15], [5.168, 9.169, 0.237], [7.199, 7.097, 4.253], [5.72, 1.229, 8.497], [10.607, 5.761, 0.123], [1.727, 10.299, 1.196], [1.848, 10.498, 7.749], [3.791, 4.485, 9.846], [10.001, 1.988, 9.711], [8.118, 0.251, 2.442]]}}, "run_times": ["a learned potential's quench at 7 K/ps in LAMMPS, 4 melts to a run, 4 runs (399 to 402 atoms): 3,245 to 3,297 s each on 4 vCPUs (AMD EPYC).", "a learned potential's quench of 6 small cells in LAMMPS (82 atoms): 235 s on 4 vCPUs (AMD EPYC).", "r²SCAN relaxation, 6 runs (80 to 82 atoms): 35 to 110 s each on 16 vCPUs (AMD EPYC).", "r²SCAN single point, 6 runs (80 to 82 atoms): 7 to 12 s each on 16 vCPUs (AMD EPYC).", "HSE06 single point, 6 runs (80 to 82 atoms): 15 to 48 s each on 16 vCPUs (AMD EPYC, Intel Xeon)."]}